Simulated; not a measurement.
{"material": "P4mm BaTiO₃(100) on C2/m As₂Te₃(100)", "family": "junctions of semiconductors and insulators", "design": {"substrate": "As2Te3", "film": "BaTiO3", "fit": 1}, "method": "One abrupt interface between two stoichiometric slabs in vacuum, at 0 K, with the film strained to the substrate. Each crystal was relaxed beforehand in r²SCAN+rVV10 in VASP. The learned potential PET-MAD ranked its faces and endings, and with D3 chose the arrangement, and but for a ferromagnet set the film's thinning and inner displacements and each slab's far face, which DFT holds as they are. r²SCAN+rVV10 in our DFT code (PAW, 480 eV, dipole correction) relaxed up to 6 Å on each side of the interface, and the same atoms of each slab alone, for up to three pairs of endings. The values are those of the pair with the highest work of separation less what its two cuts cost in the potential. Band edges are those of the unstrained bulk crystals in HSE06, plus any spin–orbit shift from r²SCAN in VASP, lined up by the atoms' potentials in each slab's middle, and followed to the interface along any field there.", "check_against_measurements": {"summary": "The valence offsets were compared with published measurements on 103 pairs, whatever face was measured, and the conduction offsets on 40, many of them derived from measured gaps. They were 0.91 and 0.93 eV off (root mean square). Half of the valence offsets were within 0.38 eV, but 19 missed by over 1 eV, and the worst by 3.9 eV. Sorted afterwards, those with a face that is said to be made neutral by a partly filled plane, or with a warning of a field, did no better than predicting no change, and those with a gap of over 6 eV were about 1.2 eV off. The work and the dipole are unchecked. About a fifth of the library was added after this comparison: most of its magnets, ordered alloys and semimetals, every crystal of over 24 atoms, and those with Pr, Nd or a noble gas.", "properties": {"valence offset": {"bar": "missed, with a mean error in a change of 0.92 eV, against a bar of 0.35 and 1.76 for predicting no change", "least_change_taken_as_resolved": "0.95 eV"}, "conduction offset": {"bar": "missed, with a mean error in a change of 0.70 eV, against a bar of 0.35 and 1.42 for predicting no change", "least_change_taken_as_resolved": "0.95 eV"}}}, "known_limit": "Where a line on other endings gives only their values, their warnings weren't printed. Such an ending may have a field, charge in its bands, next to no gap or rearranged atoms, as about half of those in a test of junctions did. Our DFT code often warns that a k-mesh, which is shifted off Γ, lacks the crystal's symmetry. For 107 bulk crystals with that warning, the HSE06 gaps were within 0.1 eV of VASP's. Its effect on the slabs is untested.", "warnings": ["Spin–orbit coupling may close or invert As₂Te₃'s gap, which these edges don't allow for, so they may be out by a few tenths of an eV.", "Nothing tests whether the two crystals would react, or whether this interface could be grown. Other faces, endings or oxygen contents can give very different values."], "substrate": {"formula": "As2Te3", "space_group": "C2/m", "lattice_lengths_A": [14.653, 4.022, 10.022], "face": "(100)", "cells_in_the_ending": 1, "outer_planes_before_relaxing": "Te, AsTe at 1.3 Å, AsTe at 2.6 Å", "hse06_gap_eV": 0.67, "spin_orbit_coupling_included": true, "bare_ionisation_energy_eV": 4.88, "bare_electron_affinity_eV": 4.22}, "film": {"formula": "BaTiO3", "space_group": "P4mm", "lattice_lengths_A": [3.976, 3.976, 4.038], "face": "(100)", "cells_in_the_ending": 1, "outer_planes_before_relaxing": "TiO₂, BaO at 2.0 Å", "hse06_gap_eV": 3.28, "spin_orbit_coupling_included": true, "bare_ionisation_energy_eV": 7.41, "bare_electron_affinity_eV": 4.13}, "fit": "5 cells of BaTiO₃(100) on 2 of As₂Te₃(100), with [001] along [010], in 80.6 Å² and 205 atoms; the film is strained by +0.8% and −0.4% in the plane and +0.1% along its normal", "values": {"valence_offset_eV": -2.02, "conduction_offset_eV": 0.6, "work_of_separation_J_per_m2": 0.31, "shortest_distance_across_A": 2.87, "interface_dipole_eV": 0.51, "alignment": "straddling (type I), with the lower conduction edge in As₂Te₃ and the higher valence edge in As₂Te₃"}, "standard_errors": {}, "definitions": {"valence_offset_eV": "The film's valence edge less the substrate's.", "conduction_offset_eV": "The film's conduction edge less the substrate's.", "work_of_separation_J_per_m2": "The energy to part the interface into two relaxed slabs, with the film still strained.", "shortest_distance_across_A": "The shortest distance between an atom of the substrate and one of the film.", "interface_dipole_eV": "How far joining raises the film's levels against the substrate's, from where a common vacuum level puts them."}, "search": ["the learned potential PET-MAD, with D3's dispersion, relaxed 32 placings of 2 pairs of endings, and has a work of separation of 0.33 J/m² for this one", "As₂Te₃ ends, before relaxing and in one cell of its face, in Te, AsTe at 1.3 Å, AsTe at 2.6 Å", "BaTiO₃ ends, before relaxing and in one cell of its face, in TiO₂, BaO at 2.0 Å"], "other_endings": ["in the same DFT with BaTiO₃ ending in BaO, TiO₂ at 2.0 Å, which ranks 0.04 J/m² behind: valence offset +0.01 eV, conduction offset +2.63 eV, dipole −0.99 eV and work of separation 0.26 J/m²"], "bonding": "shortest distance across 2.87 Å (O–Te, the film's atom first); contacts within 1.17 times their covalent radii and 0.7 Å of both atoms' shortest: Ti–Te 2.5 per nm² at 2.94–3.00 Å", "structure": {"cell_A": [[4.022, 0.0, 0.0], [0.0, 20.045, 0.0], [0.0, 0.0, 64.0]], "symbols": "Te As Te As Te Te As Te As Te Te As Te As Te Te As Te As Te Te As Te As Te Te As Te As Te Te As Te As Te Te As Te As Te Te As Te As Te Te As Te As Te Te As Te As Te Te As Te As Te Te As Te As Te Te As Te As Te Te As Te As Te Te As Te As Te Ba O Ti O O Ba O Ti O O Ba O Ti O O Ba O Ti O O Ba O Ti O O Ba O Ti O O Ba O Ti O O Ba O Ti O O Ba O Ti O O Ba O Ti O O Ba O Ti O O Ba O Ti O O Ba O Ti O O Ba O Ti O O Ba O Ti O O Ba O Ti O O Ba O Ti O O Ba O Ti O O Ba O Ti O O Ba O Ti O O Ba O Ti O O Ba O Ti O O Ba O Ti O O Ba O Ti O O Ba O Ti O O", "substrate_atoms": 80, "positions_from_the_learned_potential_A": [[2.01, 5.13, 7.62], [4.02, 6.5, 8.82], [4.01, 1.83, 9.04], [2.0, 3.48, 10.16], [2.0, 8.78, 10.47], [4.02, 5.36, 11.19], [4.01, 0.61, 11.5], [2.0, 2.27, 12.62], [2.01, 7.55, 12.79], [0.0, 8.96, 14.0], [4.02, 4.61, 14.99], [2.01, 6.02, 16.2], [2.01, 1.3, 16.37], [4.02, 2.95, 17.48], [4.02, 8.18, 17.75], [2.01, 4.8, 18.54], [2.01, 0.01, 18.81], [4.02, 1.66, 19.92], [4.02, 6.96, 20.1], [2.01, 8.37, 21.3], [2.01, 4.02, 22.29], [0.0, 5.43, 23.5], [4.02, 0.71, 23.68], [2.01, 2.36, 24.79], [2.01, 7.59, 25.06], [4.02, 4.21, 25.84], [0.0, 9.44, 26.11], [2.01, 1.07, 27.22], [2.01, 6.37, 27.4], [0.0, 7.78, 28.6], [4.02, 3.43, 29.6], [2.01, 4.83, 30.78], [2.01, 0.16, 30.86], [4.02, 1.77, 32.05], [0.01, 6.99, 32.38], [2.02, 3.58, 33.1], [2.02, 8.86, 33.44], [0.0, 0.56, 34.53], [0.0, 5.66, 34.66], [2.02, 6.95, 35.92], [2.01, 15.15, 7.62], [4.02, 16.53, 8.82], [4.01, 11.85, 9.04], [2.0, 13.51, 10.16], [2.0, 18.8, 10.47], [4.02, 15.39, 11.19], [4.01, 10.63, 11.5], [2.0, 12.29, 12.62], [2.01, 17.58, 12.79], [0.0, 18.98, 14.0], [4.02, 14.64, 14.99], [2.01, 16.04, 16.2], [2.01, 11.32, 16.37], [4.02, 12.97, 17.48], [4.02, 18.2, 17.75], [2.01, 14.82, 18.54], [2.01, 10.03, 18.81], [4.02, 11.68, 19.92], [4.02, 16.98, 20.1], [2.01, 18.39, 21.3], [2.01, 14.05, 22.29], [0.0, 15.45, 23.5], [4.02, 10.73, 23.68], [2.01, 12.38, 24.79], [2.01, 17.61, 25.06], [4.02, 14.23, 25.84], [0.0, 19.46, 26.11], [2.01, 11.09, 27.22], [2.01, 16.39, 27.4], [0.0, 17.8, 28.6], [4.02, 13.45, 29.6], [2.02, 14.81, 30.83], [2.02, 10.11, 31.07], [4.02, 11.78, 32.23], [0.0, 17.05, 32.39], [2.02, 13.64, 33.2], [2.01, 19.01, 33.33], [0.01, 10.51, 34.63], [3.99, 15.98, 34.8], [2.0, 17.5, 35.76], [0.31, 3.78, 56.33], [2.26, 5.84, 56.38], [2.35, 5.76, 54.49], [0.24, 5.82, 54.47], [2.28, 3.84, 54.47], [0.31, 3.78, 52.44], [2.26, 5.84, 52.44], [2.38, 5.72, 50.47], [0.21, 5.85, 50.47], [2.26, 3.87, 50.47], [0.31, 3.78, 48.48], [2.26, 5.84, 48.48], [2.38, 5.72, 46.49], [0.21, 5.85, 46.49], [2.26, 3.87, 46.49], [0.31, 3.78, 44.5], [2.26, 5.84, 44.5], [2.38, 5.72, 42.51], [0.2, 5.83, 42.51], [2.26, 3.86, 42.51], [0.3, 3.77, 40.45], [2.24, 5.82, 40.53], [2.37, 5.67, 38.6], [0.15, 5.84, 38.54], [2.23, 3.88, 38.5], [0.31, 7.79, 56.33], [2.26, 9.85, 56.38], [2.35, 9.77, 54.49], [0.24, 9.83, 54.47], [2.28, 7.85, 54.47], [0.31, 7.79, 52.44], [2.26, 9.85, 52.44], [2.38, 9.73, 50.47], [0.21, 9.86, 50.47], [2.26, 7.88, 50.47], [0.31, 7.79, 48.48], [2.26, 9.85, 48.48], [2.38, 9.73, 46.49], [0.21, 9.86, 46.49], [2.26, 7.88, 46.49], [0.31, 7.79, 44.5], [2.26, 9.85, 44.5], [2.38, 9.73, 42.54], [0.21, 9.85, 42.52], [2.26, 7.89, 42.51], [0.3, 7.79, 40.44], [2.27, 9.91, 40.56], [2.39, 9.8, 38.68], [0.17, 9.92, 38.53], [2.24, 8.0, 38.62], [0.31, 11.8, 56.33], [2.26, 13.86, 56.38], [2.35, 13.77, 54.49], [0.24, 13.84, 54.47], [2.28, 11.86, 54.47], [0.31, 11.8, 52.44], [2.26, 13.86, 52.44], [2.38, 13.74, 50.47], [0.21, 13.87, 50.47], [2.26, 11.89, 50.47], [0.31, 11.8, 48.48], [2.26, 13.86, 48.48], [2.38, 13.74, 46.49], [0.21, 13.87, 46.49], [2.26, 11.89, 46.49], [0.31, 11.8, 44.5], [2.26, 13.86, 44.5], [2.38, 13.74, 42.56], [0.21, 13.86, 42.53], [2.27, 11.91, 42.54], [0.31, 11.82, 40.48], [2.27, 13.85, 40.54], [2.39, 13.75, 38.67], [0.16, 13.9, 38.52], [2.23, 11.95, 38.53], [0.31, 15.81, 56.33], [2.26, 17.87, 56.38], [2.35, 17.78, 54.49], [0.24, 17.85, 54.47], [2.28, 15.87, 54.47], [0.31, 15.81, 52.44], [2.26, 17.87, 52.44], [2.38, 17.75, 50.47], [0.21, 17.88, 50.47], [2.26, 15.9, 50.47], [0.31, 15.81, 48.48], [2.26, 17.87, 48.48], [2.38, 17.75, 46.49], [0.21, 17.88, 46.49], [2.26, 15.9, 46.49], [0.31, 15.81, 44.5], [2.26, 17.87, 44.5], [2.38, 17.75, 42.54], [0.21, 17.87, 42.53], [2.26, 15.9, 42.52], [0.31, 15.8, 40.49], [2.25, 17.88, 40.56], [2.39, 17.73, 38.67], [0.16, 17.86, 38.57], [2.23, 15.91, 38.6], [0.31, 19.82, 56.33], [2.26, 1.83, 56.38], [2.35, 1.75, 54.49], [0.24, 1.81, 54.47], [2.28, 19.88, 54.47], [0.31, 19.82, 52.44], [2.26, 1.83, 52.44], [2.38, 1.71, 50.47], [0.21, 1.84, 50.47], [2.26, 19.91, 50.47], [0.31, 19.82, 48.48], [2.26, 1.83, 48.48], [2.38, 1.71, 46.49], [0.21, 1.84, 46.49], [2.26, 19.91, 46.49], [0.31, 19.82, 44.5], [2.26, 1.83, 44.5], [2.38, 1.72, 42.55], [0.21, 1.83, 42.51], [2.26, 19.92, 42.52], [0.3, 19.81, 40.47], [2.26, 1.82, 40.52], [2.38, 1.68, 38.64], [0.16, 1.83, 38.51], [2.23, 19.92, 38.53]], "relaxed_positions_A": [[2.01, 5.13, 7.62], [4.02, 6.5, 8.82], [4.01, 1.83, 9.04], [2.0, 3.48, 10.16], [2.0, 8.78, 10.47], [4.02, 5.36, 11.19], [4.01, 0.61, 11.5], [2.0, 2.27, 12.62], [2.01, 7.55, 12.79], [0.0, 8.96, 14.0], [4.02, 4.61, 14.99], [2.01, 6.02, 16.2], [2.01, 1.3, 16.37], [4.02, 2.95, 17.48], [4.02, 8.18, 17.75], [2.01, 4.8, 18.54], [2.01, 0.01, 18.81], [4.02, 1.66, 19.92], [4.02, 6.96, 20.1], [2.01, 8.37, 21.3], [2.01, 4.02, 22.29], [0.0, 5.43, 23.5], [4.02, 0.71, 23.68], [2.01, 2.36, 24.79], [2.01, 7.59, 25.06], [4.02, 4.21, 25.84], [0.0, 9.44, 26.11], [2.01, 1.07, 27.22], [2.01, 6.37, 27.4], [0.0, 7.78, 28.6], [4.02, 3.43, 29.6], [2.01, 4.84, 30.81], [2.01, 0.17, 30.83], [4.02, 1.79, 32.01], [0.01, 6.99, 32.37], [2.01, 3.54, 33.1], [2.02, 8.86, 33.43], [-0.01, 0.52, 34.49], [0.01, 5.68, 34.65], [2.02, 6.99, 35.93], [2.01, 15.15, 7.62], [4.02, 16.53, 8.82], [4.01, 11.85, 9.04], [2.0, 13.51, 10.16], [2.0, 18.8, 10.47], [4.02, 15.39, 11.19], [4.01, 10.63, 11.5], [2.0, 12.29, 12.62], [2.01, 17.58, 12.79], [0.0, 18.98, 14.0], [4.02, 14.64, 14.99], [2.01, 16.04, 16.2], [2.01, 11.32, 16.37], [4.02, 12.97, 17.48], [4.02, 18.2, 17.75], [2.01, 14.82, 18.54], [2.01, 10.03, 18.81], [4.02, 11.68, 19.92], [4.02, 16.98, 20.1], [2.01, 18.39, 21.3], [2.01, 14.05, 22.29], [0.0, 15.45, 23.5], [4.02, 10.73, 23.68], [2.01, 12.38, 24.79], [2.01, 17.61, 25.06], [4.02, 14.23, 25.84], [0.0, 19.46, 26.11], [2.01, 11.09, 27.22], [2.01, 16.39, 27.4], [0.0, 17.8, 28.6], [4.02, 13.45, 29.6], [2.01, 14.84, 30.84], [2.01, 10.12, 31.06], [4.02, 11.8, 32.18], [-0.0, 17.05, 32.37], [2.01, 13.64, 33.18], [2.01, 19.0, 33.28], [0.01, 10.52, 34.59], [4.0, 16.02, 34.79], [1.99, 17.56, 35.76], [0.31, 3.78, 56.34], [2.26, 5.84, 56.38], [2.34, 5.75, 54.49], [0.24, 5.82, 54.48], [2.27, 3.84, 54.48], [0.31, 3.78, 52.44], [2.26, 5.84, 52.45], [2.38, 5.72, 50.48], [0.21, 5.85, 50.48], [2.26, 3.87, 50.48], [0.31, 3.78, 48.49], [2.26, 5.84, 48.49], [2.38, 5.72, 46.5], [0.21, 5.85, 46.5], [2.26, 3.87, 46.5], [0.31, 3.78, 44.51], [2.26, 5.84, 44.51], [2.38, 5.72, 42.52], [0.2, 5.83, 42.52], [2.26, 3.86, 42.52], [0.3, 3.77, 40.45], [2.24, 5.82, 40.52], [2.37, 5.67, 38.61], [0.15, 5.84, 38.53], [2.23, 3.88, 38.51], [0.31, 7.79, 56.34], [2.26, 9.85, 56.38], [2.34, 9.76, 54.49], [0.24, 9.83, 54.48], [2.27, 7.85, 54.48], [0.31, 7.79, 52.44], [2.26, 9.85, 52.45], [2.38, 9.73, 50.48], [0.21, 9.86, 50.48], [2.26, 7.88, 50.48], [0.31, 7.79, 48.49], [2.26, 9.85, 48.49], [2.38, 9.73, 46.5], [0.21, 9.86, 46.5], [2.26, 7.88, 46.5], [0.31, 7.79, 44.51], [2.26, 9.85, 44.51], [2.38, 9.73, 42.54], [0.21, 9.84, 42.53], [2.26, 7.88, 42.51], [0.29, 7.79, 40.43], [2.26, 9.9, 40.56], [2.38, 9.81, 38.68], [0.17, 9.92, 38.55], [2.23, 8.0, 38.61], [0.31, 11.79, 56.34], [2.26, 13.85, 56.38], [2.34, 13.77, 54.49], [0.24, 13.84, 54.48], [2.27, 11.86, 54.48], [0.31, 11.8, 52.44], [2.26, 13.85, 52.45], [2.38, 13.74, 50.48], [0.21, 13.87, 50.48], [2.26, 11.89, 50.48], [0.31, 11.79, 48.49], [2.26, 13.86, 48.49], [2.38, 13.74, 46.5], [0.21, 13.87, 46.5], [2.26, 11.89, 46.5], [0.31, 11.79, 44.51], [2.26, 13.86, 44.51], [2.38, 13.74, 42.56], [0.21, 13.85, 42.54], [2.27, 11.89, 42.54], [0.31, 11.82, 40.48], [2.27, 13.85, 40.54], [2.39, 13.76, 38.68], [0.17, 13.89, 38.54], [2.22, 11.94, 38.54], [0.31, 15.8, 56.34], [2.26, 17.86, 56.38], [2.34, 17.78, 54.49], [0.24, 17.85, 54.48], [2.27, 15.87, 54.48], [0.31, 15.8, 52.44], [2.26, 17.86, 52.45], [2.38, 17.75, 50.48], [0.21, 17.88, 50.48], [2.26, 15.9, 50.48], [0.31, 15.8, 48.49], [2.26, 17.86, 48.49], [2.38, 17.75, 46.5], [0.21, 17.88, 46.5], [2.26, 15.9, 46.5], [0.31, 15.8, 44.51], [2.26, 17.86, 44.51], [2.38, 17.75, 42.54], [0.21, 17.86, 42.53], [2.26, 15.89, 42.53], [0.3, 15.8, 40.49], [2.24, 17.87, 40.56], [2.38, 17.72, 38.67], [0.15, 17.85, 38.57], [2.23, 15.89, 38.61], [0.31, 19.81, 56.34], [2.26, 1.83, 56.38], [2.34, 1.74, 54.49], [0.24, 1.81, 54.48], [2.27, 19.88, 54.48], [0.31, 19.81, 52.44], [2.26, 1.83, 52.45], [2.38, 1.71, 50.48], [0.21, 1.84, 50.48], [2.26, 19.91, 50.48], [0.31, 19.81, 48.49], [2.26, 1.83, 48.49], [2.38, 1.71, 46.5], [0.21, 1.84, 46.5], [2.26, 19.91, 46.5], [0.31, 19.81, 44.51], [2.26, 1.83, 44.51], [2.38, 1.72, 42.55], [0.21, 1.82, 42.52], [2.26, 19.91, 42.53], [0.3, 19.81, 40.46], [2.26, 1.82, 40.52], [2.38, 1.69, 38.65], [0.16, 1.83, 38.53], [2.23, 19.92, 38.54]], "largest_force_eV_per_A": 0.034}, "notes_on_the_results": {"warnings": ["In the slab of BaTiO₃, the elements' potentials have shifted from the bulk's by amounts that differ by 0.25 eV, and their mean places its edges."]}, "run_times": ["structure search with the learned potential PET-MAD and D3 (205 atoms): 435 s on 16 vCPUs (AMD EPYC).", "r²SCAN+rVV10 potentials and edges of a bulk crystal in our DFT code, 2 runs (5 to 10 atoms): 6 to 7 s each on 16 vCPUs (AMD EPYC, Intel Xeon).", "HSE06 band edges of a bulk crystal in our DFT code, 2 runs (5 to 10 atoms): 14 to 19 s each on 16 vCPUs (AMD EPYC, Intel Xeon).", "r²SCAN+rVV10 relaxation of a slab in our DFT code, 5 runs (80 to 205 atoms): 133 to 3,578 s each on 16 vCPUs (AMD EPYC, Intel Xeon).", "r²SCAN+rVV10 single point of a slab in our DFT code, 2 runs (205 atoms): 486 to 620 s each on 60 vCPUs (AMD EPYC).", "r²SCAN+rVV10 single point of a slab in our DFT code, 3 runs (80 to 125 atoms): 105 to 136 s each on 16 vCPUs (AMD EPYC)."]}